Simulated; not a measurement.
{"formula": "Y6Mg23Ru", "space_group": "Fm-3m", "property": "plasma frequency and Fermi velocity", "method": {"name": "r²SCAN", "program": "The DFT code and BoltzTraP2 26.3.1", "known_error": "In our tests on 28 metals, its plasma frequencies missed the measured ones by 13% in the median and were mostly too high, most of all in the magnets Fe and FeSn, at 1.7 and 2.6 times the measured."}, "notes": ["BoltzTraP2 interpolated the bands from 3654 irreducible k-points. The sums over the Fermi surface are at 300 K, without spin–orbit coupling. The plasma frequency is Drude's, unscreened. All electrons are taken to have one mean free path λ, which isn't calculated. Correlations that make electrons heavier are left out."], "values": {"plasma_frequency_eV": 2.32, "rms_fermi_velocity_1e5_m_per_s": 2.61, "resistivity_times_mean_free_path_1e-16_ohm_m2": 26.5}, "structure": {"cell": {"a": 14.297}, "sites": [["Y", "24e", 0.3078, 0, 0], ["Mg", "4a", 0, 0, 0], ["Mg", "24d", 0, 0.25, 0.25], ["Mg", "32f", 0.1203, 0.1203, 0.1203], ["Mg", "32f", 0.33, 0.33, 0.33], ["Ru", "4b", 0.5, 0.5, 0.5]], "relaxed_in": "r²SCAN", "starting_structure": "a guess, made by putting other elements into another crystal's structure, and relaxing or resizing it with learned potentials"}, "ground_state": {"method": "r²SCAN", "program": "dft", "energy_above_hull_meV_per_atom": 0, "magnetic_order": "none"}, "notes_on_the_results": {"notes": ["On their own k-mesh, these sums have 0.74 states per eV and atom at the Fermi level."]}, "run_times": {"this_property": ["r²SCAN single point with band energies, 19 runs (30 atoms, 4×4×4 k-mesh): from 14 s (bands at 10 k-points) to 8.4 min (bands at 914 k-points) on 16 vCPUs, summing to 34 min.", "BoltzTraP2, band interpolation and Boltzmann transport, 7 runs (30 atoms): from 4 s (12 bands, 10 irreducible k-points) to 41 s (14 bands, 1,330 irreducible k-points) on 4 vCPUs (AMD EPYC), summing to 77 s.", "BoltzTraP2, band interpolation and Boltzmann transport (30 atoms, 14 bands, 3,654 irreducible k-points): 2.8 min on 32 vCPUs (Intel Xeon).", "Together these used 11 vCPU-hours."]}}